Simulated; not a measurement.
{"reaction": "Zn(C2H5)2 + BH3 → ZnH(C2H5) + BH2CH2CH3", "what": "Exchange of ligands in the gas: C2H5 on Zn changes places with H on the B of BH3.", "about": "One reaction of two uncharged molecules in the gas. The first is a precursor for atomic layer or chemical vapour deposition, a fragment of one or the product of its earlier exchanges, and the other a co-reactant, etchant, by-product or radical that it may meet. Such reactions run where doses overlap, and are only analogues of those on a surface. The reaction was listed by rule, so the same pair may react faster in another way, and its molecules may never have been made. Each is taken as a monomer, though some, such as BH3 and many of Al's, dimerise. Formulas show which atoms are joined, and no multiple bonds.", "method": {"program": "PySCF 2.15.1, in Gaussian basis sets with density fitting. Elements beyond Kr have scalar-relativistic core potentials, and lighter ones no relativity.", "search": "The learned potential OrbMol-v2 searched each molecule's shapes, conformers and spins. It sought the path from random guesses with the bonds half made, and by drawing the free molecules together, and followed each saddle down on both sides. Isomers of one complex are taken to interconvert freely.", "structures": "The lowest few forms of each molecule and the lowest path's saddles were relaxed in ωB97X-D3(BJ), in def2-TZVP with def2-SVP on C and H. So were that path's intermediates, and the reactants' complex and the deepest one where the potential binds them by over 34 kJ/mol, in one whole spin. That functional also gave the harmonic vibrations (by finite differences), the dipoles, the Mayer bond orders and the Hirshfeld charges, whose free atoms are spherical, spin-restricted Hartree–Fock ones.", "energies": "Single points on those structures in def2-TZVPD, with no counterpoise correction. ωB97M-V is the main method, and each molecule has the spin that is lowest in it. Open shells are unrestricted, and so is a singlet saddle, pair's complex or molecule with a partly filled d shell, where ωB97X-D3(BJ) finds that lower. Those states were tested for stability only in that functional, from which the others start. The d⁰ molecules of Cr, Ru and Os were tested too, unless a doubt says otherwise, but are taken as open shells only where all four functionals prefer that by 8 kJ/mol or more, since exact exchange favours it. Other singlet molecules are restricted and untested. r²SCAN has no exact exchange, and usually puts barriers too low. Spin–orbit coupling is left out, but for the levels of free O, OH and halogen atoms, which are from separate first-order PBE0 runs in our DFT code.", "CCSD(T)": "On restricted Hartree–Fock orbitals with a frozen core, in def2-TZVPP, plus MP2's change on going to def2-QZVPP. It isn't extrapolated to a complete basis. Transition metals' outer s and p shells, and the d shells of Ga to Br and In to I, are correlated in these valence bases with no counterpoise correction, which overbinds their saddles and complexes (by up to 26 kJ/mol, or 39%, in a few tests in MP2).", "thermal_terms": "Ideal gases at 1 bar, of rigid rotors with unscaled harmonic vibrations, each in one conformer. The entropy of modes under about 100 cm⁻¹ is damped by Grimme's formula. All the methods share these terms.", "rates": "Transition-state theory from the free reactants over each saddle, with Eckart's tunnelling. That is in series with their meeting, as hard spheres 5 Å across, and with the products' parting, by detailed balance with such a meeting (or for a single product, with its falling apart at kT/h). They're forward rates, in the limit of high pressure, with any complex in a steady state. An error of 10 kJ/mol changes one eightfold at 300 °C. The shared entropies' error can be tenfold too, and isn't in the spread."}, "known_errors": ["Against measurements on small molecules, ωB97M-V missed three of our five marks. Its reaction enthalpies are off by 7 kJ/mol on average (8%) in 27 cases with no transition metal, which passed, and by 20 (24%) in 14 with one, which missed. Its 16 rates of abstraction are off threefold on average, which passed. Its 12 other rates are off twentyfold, and their changes between like cases by 106%, which missed. The worst are its only two of transition metals: Ti(NMe2)4 with NH3 is ten million times too slow, for no known reason, and Fe(CO)4 with H2, which changes spin, 20,000 times too fast. Its 20 activation energies are off by 7 kJ/mol (42%), which missed. In that order CCSD(T), which lacks that Ti case, is off by 6%, 16%, elevenfold, eightfold and 21%. Four more cases have no calculated rate. Nearly all the rates are of silanes and germanes, and none is of Mo, W, Ru, Rh or Ir, nor of an exchange between centres, a silylation, an addition to an oxo or a transfer of O.", "In 47 random cases with a rate, most of them small, a separate search from other random starts gave one over ten times higher in 1 (2%), by 300,000 times, and over ten times lower in 2.", "DFT refines only the potential's lowest saddle for a stage, unless that fails. "], "molecules": {"Zn(C2H5)2": {"spin": "singlet", "reacting_bonds": ["Zn–C 1.96 Å, order 0.97"], "charges_e": ["Zn +0.48"], "dipole_D": 0.13, "symmetry_number": 2}, "BH3": {"spin": "singlet", "reacting_bonds": ["B–H 1.20 Å, order 0.98"], "charges_e": ["B +0.18"], "dipole_D": 0.0, "symmetry_number": 6}, "ZnH(C2H5)": {"spin": "singlet", "reacting_bonds": ["Zn–H 1.54 Å, order 0.94"], "charges_e": ["Zn +0.41"], "dipole_D": 0.54, "symmetry_number": 1}, "BH2CH2CH3": {"spin": "singlet", "reacting_bonds": ["B–C 1.56 Å, order 1.10"], "charges_e": ["B +0.17"], "dipole_D": 0.69, "symmetry_number": 1}}, "reaction_enthalpy_at_298_K_kJ_mol": {"ωB97M-V": -43.0, "PW6B95-D3(BJ)": -41.0, "PBE0-D3(BJ)": -43.3, "r²SCAN-D4": -42.8, "CCSD(T)": -27.7, "range": "15.6 kJ/mol, 39% of their mean size", "signs": "agree"}, "of_which_zero_point_kJ_mol": 0.7, "reaction_entropy_at_298_K_J_mol_K": 21.7, "ωB97M-V_reaction_free_energy_at_1_bar_kJ_mol": {"100 °C": -51.7, "200 °C": -54.8, "300 °C": -58.0, "400 °C": -61.3}, "paths": [{"whole_spin": "singlet", "tries": 80, "path": "The lowest found. A lower one may exist.", "stages": [{"no_barrier": "On the potential the free reactants can fall together into the products' complex with no barrier. ωB97X-D3(BJ) single points at 27 places on that approach, from +3 to -161 kJ/mol over those molecules in their lowest spins, show none over 4 kJ/mol, though one between two of them wouldn't show, and that functional and basis tend to bind more than ωB97M-V does."}], "lowest_complexes_found": [{"what": "the products' complex", "enthalpy_over_the_free_reactants_at_298_K_kJ_mol": {"ωB97M-V": -149.9, "PW6B95-D3(BJ)": -159.6, "PBE0-D3(BJ)": -167.2, "r²SCAN-D4": -166.3, "range": "17.3 kJ/mol, 11% of their mean size", "signs": "agree"}, "entropy_at_298_K_J_mol_K": -153.5, "parting": ["Zn–C 3.04 Å, order 0.00", "B–H 1.30 Å, order 0.60"], "forming": ["Zn–H 1.77 Å, order 0.37", "B–C 1.61 Å, order 1.09"], "other_bonds_between_the_two": ["Zn–B 2.14 Å, order 0.29", "Zn–H 1.78 Å, order 0.36"], "charge_on_the_first_reactants_atoms_e": 0.25}]}], "rates": {"no_saddle": "The methods enter only by the reaction's free energy, so their agreement says nothing of the rate's error.", "°C": [100, 200, 300, 400], "log10_rate_constant_cm3_per_molecule_and_s": {"hard spheres": [-9.2, -9.2, -9.1, -9.1]}, "ωB97M-V_log10_chance_per_collision": [0.0, 0.0, 0.0, 0.0], "ωB97M-V_limited_at_300_°C_by": "the reactants' meeting, so this is only a ceiling, and the need to line up can make the real rate far lower"}, "run_times": ["search over shapes, conformers and spins, with the learned potential OrbMol-v2, 4 runs (4 to 15 atoms): 12 to 30 s each on 4 vCPUs (AMD EPYC).", "ωB97X-D3(BJ) relaxations and vibrations, and single points in four functionals, in PySCF (15 atoms): 303 s on 8 vCPUs (AMD EPYC).", "ωB97X-D3(BJ) relaxations and vibrations, and single points in four functionals, in PySCF, 3 runs (4 to 10 atoms): 14 to 127 s each on 4 vCPUs (AMD EPYC).", "search for a reaction's path, with the learned potential OrbMol-v2 (19 atoms): 265 s on 16 vCPUs (Intel Xeon).", "ωB97X-D3(BJ) single points along a path, in PySCF (19 atoms): 371 s on 8 vCPUs (AMD EPYC).", "ωB97X-D3(BJ) relaxation of a complex, its vibrations, and single points in four functionals, in PySCF (19 atoms): 528 s on 8 vCPUs (AMD EPYC).", "CCSD(T) in a triple-zeta basis, and MP2 in that and a quadruple-zeta one, in PySCF (15 atoms): 1,568 s on 16 vCPUs (AMD EPYC).", "CCSD(T) in a triple-zeta basis, and MP2 in that and a quadruple-zeta one, in PySCF, 2 runs (4 to 10 atoms): 5 to 103 s each on 4 vCPUs (AMD EPYC, Intel Xeon).", "CCSD(T) in a triple-zeta basis, and MP2 in that and a quadruple-zeta one, in PySCF (9 atoms): 245 s on 8 vCPUs (AMD EPYC)."]}